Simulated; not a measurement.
{"material": "R-3m NaRhO₂(0001) on P4/ncc Sr₃SiO₅(110)", "family": "junctions of semiconductors and insulators", "design": {"substrate": "Sr3SiO5", "film": "NaRhO2", "fit": 1}, "method": "One abrupt interface between two stoichiometric slabs in vacuum, at 0 K, with the film strained to the substrate. Indices are on the axes of each space group's standard setting. Each crystal was relaxed beforehand in r²SCAN+rVV10 in VASP. The learned potential PET-MAD ranked its faces and endings, and with D3 chose the arrangement, and but for magnetic metals and some other magnets set the film's thinning and inner displacements and each slab's far face, which DFT holds as they are. r²SCAN+rVV10 in our DFT code (PAW, 480 eV, dipole correction) relaxed up to 6 Å on each side of the interface, and the same atoms of each slab alone, for up to three pairs of endings. The values are those of the pair with the highest work of separation less the cost of its two cuts, which is the potential's less what the bare slabs gain in DFT. Band edges are those of the unstrained bulk crystals in HSE06, plus any spin–orbit shift from r²SCAN in VASP, lined up by the atoms' potentials in each slab's middle, and followed to the interface along any field there.", "check_against_measurements": {"summary": "The valence offsets were compared with published measurements on 103 pairs, whatever face was measured, and the conduction offsets on 40, many of them derived from measured gaps. They were 0.91 and 0.93 eV off (root mean square). Half of the valence offsets were within 0.38 eV, but 19 missed by over 1 eV, and the worst by 3.9 eV. Sorted afterwards, those with a face that is said to be made neutral by a partly filled plane, or with a warning of a field, did no better than predicting no change, and those with a gap of over 6 eV were about 1.2 eV off. The work and the dipole are unchecked. About a fifth of the library was added after this comparison: most of its magnets, ordered alloys and semimetals, every crystal of over 24 atoms, and those with Pr, Nd or a noble gas.", "properties": {"valence offset": {"bar": "missed, with a mean error in a change of 0.92 eV, against a bar of 0.35 and 1.76 for predicting no change", "least_change_taken_as_resolved": "0.95 eV"}, "conduction offset": {"bar": "missed, with a mean error in a change of 0.70 eV, against a bar of 0.35 and 1.42 for predicting no change", "least_change_taken_as_resolved": "0.95 eV"}}}, "known_limit": "Our DFT code often warns that a k-mesh, which is shifted off Γ, lacks the crystal's symmetry. For 107 bulk crystals with that warning, the HSE06 gaps were within 0.1 eV of VASP's. Its effect on the slabs is untested.", "warnings": ["Only those faces of Sr₃SiO₅ that have small cells were tried, so it may have one of lower energy.", "Nothing tests how far the two crystals would react in time, or whether this interface could be grown. Other faces, endings or oxygen contents can give very different values."], "caution": "Some of these results are doubtful; see the notes after them.", "substrate": {"formula": "Sr3SiO5", "space_group": "P4/ncc", "lattice_lengths_A": [6.902, 6.902, 10.787], "face": "(110)", "cells_in_the_ending": 1, "outer_planes_before_relaxing": "Sr₂O₂, Sr₂ at 0.6 Å, O₄ at 1.2 Å, Sr₄Si₄O₄ at 2.4 Å (the cut goes through a plane of Sr₄O₄, and leaves it partly filled, with Sr₂O₂)", "on_the_relaxed_bare_face": "each element's outermost atom lies at a depth of 0.0 Å for O, 0.2 Å for Sr and 2.3 Å for Si", "hse06_gap_eV": 5.61, "r2scan_rvv10_gap_without_spin_orbit_coupling_eV": 4.64, "spin_orbit_coupling_included": true, "bare_ionisation_energy_eV": 4.78, "bare_electron_affinity_eV": -0.83}, "film": {"formula": "NaRhO2", "space_group": "R-3m", "lattice_lengths_A": [3.111, 3.111, 15.156], "face": "(0001)", "cells_in_the_ending": 2, "outer_planes_before_relaxing": "Na, O₂ at 1.5 Å, Rh₂ at 2.5 Å", "on_the_relaxed_bare_face": "each element's outermost atom lies at a depth of 0.0 Å for Na, 1.2 Å for O and 2.2 Å for Rh", "note": "The lattice lengths are the unstrained crystal's, and the bare levels the strained film's.", "hse06_gap_eV": 3.25, "r2scan_rvv10_gap_without_spin_orbit_coupling_eV": 1.73, "spin_orbit_coupling_included": true, "bare_ionisation_energy_eV": 2.72, "bare_electron_affinity_eV": -0.52}, "fit": "12 cells of NaRhO₂(0001) on 1 of Sr₃SiO₅(110), with [11-20] along [1-10], in 105.3 Å² and 336 atoms; the film is strained by +4.6% and +0.1% in the plane and −2.1% along its normal", "values": {"valence_offset_eV": 0.9, "conduction_offset_eV": -1.47, "work_of_separation_J_per_m2": 1.26, "shortest_distance_across_A": 2.17, "interface_dipole_eV": -1.16, "alignment": "straddling (type I), with the lower conduction edge in NaRhO₂ and the higher valence edge in NaRhO₂"}, "standard_errors": {}, "definitions": {"valence_offset_eV": "The film's valence edge less the substrate's.", "conduction_offset_eV": "The film's conduction edge less the substrate's.", "work_of_separation_J_per_m2": "The energy to part the interface into two relaxed slabs, with the film still strained.", "shortest_distance_across_A": "The shortest distance between an atom of the substrate and one of the film.", "interface_dipole_eV": "How far joining raises the film's levels against the substrate's, from where a common vacuum level puts them."}, "search": ["the learned potential PET-MAD, with D3's dispersion, relaxed 32 placings of 2 pairs of endings, and has a work of separation of 1.45 J/m² for this one", "Sr₃SiO₅ ends, before relaxing and in one cell of its face, in Sr₂O₂, Sr₂ at 0.6 Å, O₄ at 1.2 Å, Sr₄Si₄O₄ at 2.4 Å (the cut goes through a plane of Sr₄O₄, and leaves it partly filled, with Sr₂O₂)", "NaRhO₂(0001) is made neutral by a partly filled outer plane, and ends, before relaxing and in 2 cells of its face, in Na, O₂ at 1.5 Å, Rh₂ at 2.5 Å"], "other_endings": ["in the same DFT with Sr₃SiO₅ ending in Sr, Sr₂O₂ at 0.6 Å, Sr at 1.3 Å, O₄ at 1.8 Å (the cut goes through a plane of Sr₂, and leaves it partly filled, with Sr), which ranks 0.04 J/m² behind: valence offset +1.02 eV, conduction offset −1.34 eV, dipole −0.20 eV and work of separation 1.24 J/m², with a bare ionisation energy of 3.95 eV for Sr₃SiO₅ and Na–O nearest across (its joined cell's furthest atom, of Na, moved 1.56 Å; less sure, for states deep in a bare slab's gap and a rearranged joined cell)"], "bonding": "shortest distance across 2.17 Å (Na–O, the film's atom first); contacts within 1.17 times their covalent radii and 0.7 Å of both atoms' shortest: Na–O 9.5 per nm² at 2.17–2.57 Å, O–Sr 8.5 per nm² at 2.41–3.04 Å, Na–Sr 1.9 per nm² at 2.83–2.86 Å, Rh–Sr 0.9 per nm² at 3.20 Å", "structure": {"cell_A": [[9.762, 0.0, 0.0], [0.0, 10.787, 0.0], [0.0, 0.0, 53.76]], "symbols": "Sr Sr O O Sr Sr O O O O O O O O Sr Sr Sr Sr Si Si Si Si O O O O O O O O Sr Sr Sr Sr Sr Sr O O O O Sr Sr O O O O O O O O Sr Sr Sr Sr Si Si Si Si O O O O O O O O Sr Sr Sr Sr Sr Sr O O O O Sr Sr O O O O O O O O Sr Sr Sr Sr Si Si Si Si O O O O O O O O Sr Sr Sr Sr Sr Sr O O O O Sr Sr O O O O O O O O Sr Sr Sr Sr Si Si Si Si O O O O O O O O Sr Sr Sr Sr O O Na O O Rh Rh O O Na Na O O Rh Rh O O Na Na O O Rh Rh O O Na Na O O Rh Rh O O Na Na O O Rh Rh O O Na Na O O Rh Rh O O Na Na O O Rh Rh O O Na Na O O Rh Rh O O Na Na O O Rh Rh O O Na Na O O Rh Rh O O Na Na O O Rh Rh O O Na Na O O Rh Rh O O Na Na O O Rh Rh O O Na Na O O Rh Rh O O Na Na O O Rh Rh O O Na Na O O Rh Rh O O Na Na O O Rh Rh O O Na Na O O Rh Rh O O Na Na O O Rh Rh O O Na Na O O Rh Rh O O Na Na O O Rh Rh O O Na Na O O Rh Rh O O Na Na O O Rh Rh O O Na Na O O Rh Rh O O Na", "substrate_atoms": 144, "positions_from_the_learned_potential_A": [[7.37, 10.73, 7.35], [7.28, 5.26, 7.36], [6.82, 2.92, 7.19], [7.82, 8.4, 7.18], [4.75, 2.41, 7.69], [0.11, 7.84, 7.68], [9.66, 4.8, 8.01], [5.17, 6.29, 8.19], [4.97, 10.26, 7.99], [9.49, 0.91, 8.2], [3.81, 4.11, 9.22], [8.55, 6.54, 9.57], [6.09, 1.14, 9.62], [1.08, 9.51, 9.23], [1.77, 2.73, 9.56], [3.11, 8.11, 9.56], [7.97, 2.67, 9.43], [6.67, 8.08, 9.39], [4.85, 0.07, 9.48], [9.75, 10.72, 9.47], [0.02, 5.46, 9.48], [4.9, 5.32, 9.45], [1.35, 6.38, 9.7], [6.3, 4.52, 9.8], [8.35, 9.92, 9.81], [3.52, 1.0, 9.72], [4.49, 6.31, 10.7], [9.68, 4.29, 10.61], [0.39, 0.93, 10.71], [4.95, 9.66, 10.59], [9.72, 8.13, 11.28], [4.92, 2.74, 11.28], [2.45, 0.07, 11.93], [7.27, 10.76, 11.9], [7.37, 5.36, 11.91], [2.43, 5.47, 11.93], [2.43, 2.98, 11.9], [7.24, 7.84, 11.94], [7.4, 2.45, 11.95], [2.45, 8.37, 11.9], [0.0, 2.7, 12.54], [4.88, 8.09, 12.54], [5.13, 4.4, 13.08], [0.25, 6.39, 13.08], [9.51, 9.79, 13.08], [4.63, 0.99, 13.08], [8.49, 4.4, 14.1], [3.61, 6.39, 14.1], [1.27, 0.99, 14.1], [6.15, 9.79, 14.1], [6.69, 2.7, 14.35], [7.95, 8.09, 14.35], [3.07, 2.7, 14.35], [1.81, 8.09, 14.35], [0.0, 0.0, 14.35], [4.88, 0.0, 14.35], [4.88, 5.39, 14.35], [0.0, 5.39, 14.35], [6.15, 6.39, 14.6], [1.27, 4.4, 14.6], [3.61, 9.79, 14.6], [8.49, 0.99, 14.6], [9.51, 6.39, 15.62], [4.63, 4.4, 15.62], [5.13, 0.99, 15.62], [0.25, 9.79, 15.62], [4.88, 8.09, 16.16], [0.0, 2.7, 16.16], [7.32, 0.08, 16.79], [2.44, 10.71, 16.79], [2.44, 5.32, 16.79], [7.32, 5.47, 16.79], [7.32, 2.98, 16.79], [2.44, 7.81, 16.79], [2.44, 2.42, 16.79], [7.32, 8.37, 16.79], [4.88, 2.7, 17.42], [0.0, 8.09, 17.42], [0.25, 4.4, 17.96], [5.13, 6.39, 17.96], [4.63, 9.79, 17.96], [9.51, 0.99, 17.96], [3.61, 4.4, 18.98], [8.49, 6.39, 18.98], [6.15, 0.99, 18.98], [1.27, 9.79, 18.98], [1.81, 2.7, 19.23], [3.07, 8.09, 19.23], [7.95, 2.7, 19.23], [6.69, 8.09, 19.23], [4.88, 0.0, 19.23], [0.0, 0.0, 19.23], [0.0, 5.39, 19.23], [4.88, 5.39, 19.23], [1.27, 6.39, 19.48], [6.15, 4.4, 19.48], [8.49, 9.79, 19.48], [3.61, 0.99, 19.48], [4.63, 6.39, 20.5], [9.51, 4.4, 20.5], [0.25, 0.99, 20.5], [5.13, 9.79, 20.5], [9.75, 8.11, 21.09], [4.9, 2.79, 21.08], [2.44, 0.03, 21.72], [7.24, 10.76, 21.6], [7.4, 5.28, 21.67], [2.4, 5.51, 21.62], [2.46, 3.05, 21.67], [7.34, 7.69, 21.68], [7.37, 2.44, 21.7], [2.36, 8.34, 21.65], [0.0, 2.74, 22.29], [4.87, 8.04, 22.37], [5.47, 4.48, 22.99], [0.25, 6.2, 22.97], [9.18, 9.9, 22.85], [4.91, 1.23, 22.98], [8.59, 4.21, 24.13], [3.65, 6.22, 23.61], [1.05, 1.03, 23.69], [6.14, 9.71, 23.74], [6.69, 2.65, 24.09], [7.94, 8.03, 24.0], [3.03, 2.72, 24.02], [2.02, 7.96, 24.17], [9.63, 0.01, 24.15], [4.94, 10.77, 24.05], [4.94, 5.44, 24.23], [9.75, 5.36, 24.37], [6.04, 6.55, 24.75], [1.28, 4.5, 24.89], [3.52, 10.01, 23.92], [8.46, 0.98, 24.84], [9.33, 6.5, 25.46], [4.56, 4.39, 25.43], [5.23, 0.6, 25.54], [0.3, 9.67, 25.26], [5.36, 9.05, 26.6], [0.06, 2.61, 26.09], [2.33, 10.36, 26.44], [2.7, 4.06, 27.0], [3.26, 8.15, 26.16], [2.28, 1.97, 26.1], [2.57, 2.0, 46.58], [2.57, 3.78, 45.29], [0.94, 1.1, 45.34], [2.57, 0.2, 44.35], [0.94, 2.92, 44.3], [2.57, 2.02, 43.33], [0.94, 10.14, 43.34], [0.94, 1.14, 41.86], [2.57, 3.84, 41.86], [0.94, 2.94, 40.39], [2.57, 0.25, 40.39], [0.94, 10.16, 39.4], [2.57, 2.07, 39.4], [0.94, 1.19, 38.42], [2.57, 9.28, 38.42], [2.57, 0.27, 36.93], [0.94, 2.96, 36.93], [2.57, 2.05, 35.45], [0.94, 10.14, 35.45], [2.57, 3.86, 34.46], [0.94, 1.17, 34.46], [2.57, 0.29, 33.47], [0.94, 2.98, 33.47], [0.92, 10.18, 32.0], [2.56, 2.07, 32.03], [0.91, 1.2, 30.5], [2.53, 3.86, 30.61], [0.93, 3.03, 29.53], [2.56, 0.33, 29.55], [0.95, 10.23, 28.54], [2.63, 2.19, 28.69], [9.12, 9.39, 27.19], [2.57, 7.39, 46.58], [2.57, 9.17, 45.29], [0.94, 6.49, 45.34], [2.57, 5.59, 44.35], [0.94, 8.31, 44.3], [2.57, 7.41, 43.33], [0.94, 4.75, 43.34], [0.94, 6.54, 41.86], [2.57, 9.23, 41.86], [0.94, 8.34, 40.39], [2.57, 5.64, 40.39], [0.94, 4.76, 39.4], [2.57, 7.46, 39.4], [0.94, 6.58, 38.42], [2.57, 3.88, 38.42], [2.57, 5.66, 36.93], [0.94, 8.36, 36.93], [2.57, 7.44, 35.45], [0.94, 4.74, 35.45], [2.57, 9.26, 34.46], [0.94, 6.56, 34.46], [2.57, 5.68, 33.47], [0.94, 8.38, 33.47], [0.92, 4.79, 32.02], [2.57, 7.49, 32.03], [0.92, 6.6, 30.57], [2.58, 9.3, 30.53], [0.94, 8.41, 29.57], [2.56, 5.72, 29.64], [0.95, 4.87, 28.54], [2.54, 7.48, 28.68], [1.03, 6.88, 27.12], [5.82, 2.0, 46.58], [5.82, 3.78, 45.29], [4.19, 1.1, 45.34], [5.82, 0.2, 44.35], [4.19, 2.92, 44.3], [5.82, 2.02, 43.33], [4.19, 10.14, 43.34], [4.2, 1.14, 41.86], [5.82, 3.84, 41.86], [4.19, 2.94, 40.39], [5.82, 0.25, 40.39], [4.19, 10.16, 39.4], [5.82, 2.07, 39.4], [4.19, 1.19, 38.42], [5.82, 9.28, 38.42], [5.82, 0.27, 36.93], [4.19, 2.96, 36.93], [5.82, 2.05, 35.45], [4.19, 10.14, 35.45], [5.82, 3.86, 34.46], [4.19, 1.17, 34.46], [5.82, 0.29, 33.47], [4.19, 2.98, 33.47], [4.21, 10.17, 32.01], [5.84, 2.09, 32.01], [4.21, 1.17, 30.55], [5.88, 3.92, 30.59], [4.22, 3.04, 29.65], [5.81, 0.32, 29.5], [4.16, 10.26, 28.47], [5.82, 2.17, 28.59], [4.26, 1.57, 27.21], [5.82, 7.39, 46.58], [5.82, 9.17, 45.29], [4.19, 6.49, 45.34], [5.82, 5.59, 44.35], [4.19, 8.31, 44.3], [5.82, 7.41, 43.33], [4.19, 4.75, 43.34], [4.2, 6.54, 41.86], [5.82, 9.23, 41.86], [4.19, 8.34, 40.39], [5.82, 5.64, 40.39], [4.19, 4.76, 39.4], [5.82, 7.46, 39.4], [4.19, 6.58, 38.42], [5.82, 3.88, 38.42], [5.82, 5.66, 36.93], [4.19, 8.36, 36.93], [5.82, 7.44, 35.45], [4.19, 4.74, 35.45], [5.82, 9.26, 34.46], [4.19, 6.56, 34.46], [5.82, 5.68, 33.47], [4.19, 8.38, 33.47], [4.21, 4.8, 32.03], [5.83, 7.5, 32.0], [4.2, 6.64, 30.57], [5.82, 9.28, 30.48], [4.17, 8.41, 29.51], [5.85, 5.72, 29.56], [4.2, 4.86, 28.68], [5.81, 7.5, 28.47], [4.31, 6.43, 27.07], [9.08, 2.0, 46.58], [9.07, 3.78, 45.29], [7.45, 1.1, 45.34], [9.07, 0.2, 44.35], [7.45, 2.92, 44.3], [9.07, 2.02, 43.33], [7.45, 10.14, 43.34], [7.45, 1.14, 41.86], [9.08, 3.84, 41.86], [7.45, 2.94, 40.39], [9.07, 0.25, 40.39], [7.45, 10.16, 39.4], [9.07, 2.07, 39.4], [7.45, 1.19, 38.42], [9.07, 9.28, 38.42], [9.07, 0.27, 36.93], [7.45, 2.96, 36.93], [9.07, 2.05, 35.45], [7.45, 10.14, 35.45], [9.07, 3.86, 34.46], [7.45, 1.17, 34.46], [9.07, 0.29, 33.47], [7.45, 2.98, 33.47], [7.44, 10.18, 31.99], [9.06, 2.09, 31.99], [7.44, 1.17, 30.49], [9.07, 3.89, 30.52], [7.45, 3.03, 29.52], [9.06, 0.33, 29.47], [7.41, 10.21, 28.42], [9.04, 2.15, 28.44], [7.18, 1.13, 26.99], [9.08, 7.39, 46.58], [9.07, 9.17, 45.29], [7.45, 6.49, 45.34], [9.07, 5.59, 44.35], [7.45, 8.31, 44.3], [9.07, 7.41, 43.33], [7.45, 4.75, 43.34], [7.45, 6.54, 41.86], [9.08, 9.23, 41.86], [7.45, 8.34, 40.39], [9.07, 5.64, 40.39], [7.45, 4.76, 39.4], [9.07, 7.46, 39.4], [7.45, 6.58, 38.42], [9.07, 3.88, 38.42], [9.07, 5.66, 36.93], [7.45, 8.36, 36.93], [9.07, 7.44, 35.45], [7.45, 4.74, 35.45], [9.07, 9.26, 34.46], [7.45, 6.56, 34.46], [9.07, 5.68, 33.47], [7.45, 8.38, 33.47], [7.47, 4.8, 32.01], [9.07, 7.5, 32.0], [7.47, 6.62, 30.52], [9.03, 9.31, 30.49], [7.44, 8.41, 29.48], [9.07, 5.71, 29.53], [7.45, 4.84, 28.59], [9.08, 7.53, 28.54], [7.51, 5.94, 26.7]], "relaxed_positions_A": [[7.37, 10.73, 7.35], [7.28, 5.26, 7.36], [6.82, 2.92, 7.19], [7.82, 8.4, 7.18], [4.75, 2.41, 7.69], [0.11, 7.84, 7.68], [9.66, 4.8, 8.01], [5.17, 6.29, 8.19], [4.97, 10.26, 7.99], [9.49, 0.91, 8.2], [3.81, 4.11, 9.22], [8.55, 6.54, 9.57], [6.09, 1.14, 9.62], [1.08, 9.51, 9.23], [1.77, 2.73, 9.56], [3.11, 8.11, 9.56], [7.97, 2.67, 9.43], [6.67, 8.08, 9.39], [4.85, 0.07, 9.48], [9.75, 10.72, 9.47], [0.02, 5.46, 9.48], [4.9, 5.32, 9.45], [1.35, 6.38, 9.7], [6.3, 4.52, 9.8], [8.35, 9.92, 9.81], [3.52, 1.0, 9.72], [4.49, 6.31, 10.7], [9.68, 4.29, 10.61], [0.39, 0.93, 10.71], [4.95, 9.66, 10.59], [9.72, 8.13, 11.28], [4.92, 2.74, 11.28], [2.45, 0.07, 11.93], [7.27, 10.76, 11.9], [7.37, 5.36, 11.91], [2.43, 5.47, 11.93], [2.43, 2.98, 11.9], [7.24, 7.84, 11.94], [7.4, 2.45, 11.95], [2.45, 8.37, 11.9], [0.0, 2.7, 12.54], [4.88, 8.09, 12.54], [5.13, 4.4, 13.08], [0.25, 6.39, 13.08], [9.51, 9.79, 13.08], [4.63, 0.99, 13.08], [8.49, 4.4, 14.1], [3.61, 6.39, 14.1], [1.27, 0.99, 14.1], [6.15, 9.79, 14.1], [6.69, 2.7, 14.35], [7.95, 8.09, 14.35], [3.07, 2.7, 14.35], [1.81, 8.09, 14.35], [0.0, 0.0, 14.35], [4.88, 0.0, 14.35], [4.88, 5.39, 14.35], [0.0, 5.39, 14.35], [6.15, 6.39, 14.6], [1.27, 4.4, 14.6], [3.61, 9.79, 14.6], [8.49, 0.99, 14.6], [9.51, 6.39, 15.62], [4.63, 4.4, 15.62], [5.13, 0.99, 15.62], [0.25, 9.79, 15.62], [4.88, 8.09, 16.16], [0.0, 2.7, 16.16], [7.32, 0.08, 16.79], [2.44, 10.71, 16.79], [2.44, 5.32, 16.79], [7.32, 5.47, 16.79], [7.32, 2.98, 16.79], [2.44, 7.81, 16.79], [2.44, 2.42, 16.79], [7.32, 8.37, 16.79], [4.88, 2.7, 17.42], [0.0, 8.09, 17.42], [0.25, 4.4, 17.96], [5.13, 6.39, 17.96], [4.63, 9.79, 17.96], [9.51, 0.99, 17.96], [3.61, 4.4, 18.98], [8.49, 6.39, 18.98], [6.15, 0.99, 18.98], [1.27, 9.79, 18.98], [1.81, 2.7, 19.23], [3.07, 8.09, 19.23], [7.95, 2.7, 19.23], [6.69, 8.09, 19.23], [4.88, 0.0, 19.23], [0.0, 0.0, 19.23], [0.0, 5.39, 19.23], [4.88, 5.39, 19.23], [1.27, 6.39, 19.48], [6.15, 4.4, 19.48], [8.49, 9.79, 19.48], [3.61, 0.99, 19.48], [4.63, 6.39, 20.5], [9.51, 4.4, 20.5], [0.25, 0.99, 20.5], [5.13, 9.79, 20.5], [9.74, 8.1, 21.09], [4.9, 2.78, 21.08], [2.43, 0.02, 21.72], [7.24, 10.74, 21.61], [7.41, 5.27, 21.66], [2.4, 5.53, 21.61], [2.47, 3.05, 21.67], [7.33, 7.7, 21.68], [7.37, 2.45, 21.7], [2.36, 8.32, 21.65], [0.0, 2.73, 22.29], [4.85, 8.05, 22.36], [5.49, 4.49, 23.0], [0.22, 6.21, 22.97], [9.18, 9.89, 22.86], [4.93, 1.22, 22.98], [8.57, 4.22, 24.15], [3.64, 6.21, 23.6], [1.06, 1.01, 23.66], [6.15, 9.71, 23.75], [6.69, 2.65, 24.08], [7.94, 8.01, 23.99], [3.03, 2.72, 24.03], [2.01, 7.95, 24.17], [9.64, 0.0, 24.15], [4.94, 10.76, 24.05], [4.93, 5.44, 24.23], [9.74, 5.36, 24.37], [6.02, 6.57, 24.77], [1.28, 4.49, 24.87], [3.53, 10.0, 23.89], [8.47, 0.99, 24.8], [9.33, 6.49, 25.47], [4.56, 4.39, 25.44], [5.22, 0.58, 25.55], [0.31, 9.68, 25.27], [5.36, 9.01, 26.57], [0.06, 2.59, 26.1], [2.34, 10.37, 26.47], [2.69, 4.07, 27.0], [3.26, 8.14, 26.14], [2.27, 1.96, 26.09], [2.58, 2.0, 46.64], [2.57, 3.78, 45.34], [0.95, 1.1, 45.4], [2.57, 0.2, 44.4], [0.95, 2.92, 44.36], [2.57, 2.02, 43.39], [0.95, 10.14, 43.4], [0.95, 1.14, 41.92], [2.58, 3.84, 41.92], [0.95, 2.94, 40.45], [2.58, 0.25, 40.45], [0.95, 10.16, 39.46], [2.58, 2.07, 39.46], [0.95, 1.19, 38.48], [2.58, 9.28, 38.48], [2.58, 0.27, 36.99], [0.95, 2.96, 36.99], [2.58, 2.05, 35.5], [0.95, 10.14, 35.5], [2.58, 3.86, 34.52], [0.95, 1.17, 34.52], [2.58, 0.29, 33.53], [0.95, 2.99, 33.53], [0.93, 10.18, 32.03], [2.57, 2.08, 32.05], [0.92, 1.2, 30.52], [2.55, 3.87, 30.61], [0.95, 3.02, 29.54], [2.58, 0.33, 29.56], [0.96, 10.23, 28.56], [2.63, 2.18, 28.7], [9.1, 9.32, 27.21], [2.58, 7.39, 46.64], [2.57, 9.17, 45.34], [0.95, 6.49, 45.4], [2.57, 5.59, 44.4], [0.95, 8.31, 44.36], [2.57, 7.41, 43.39], [0.95, 4.75, 43.4], [0.95, 6.54, 41.92], [2.58, 9.23, 41.92], [0.95, 8.34, 40.45], [2.58, 5.64, 40.45], [0.95, 4.76, 39.46], [2.58, 7.46, 39.46], [0.95, 6.58, 38.48], [2.58, 3.88, 38.48], [2.58, 5.66, 36.99], [0.95, 8.36, 36.99], [2.58, 7.44, 35.5], [0.95, 4.74, 35.5], [2.58, 9.26, 34.52], [0.95, 6.56, 34.52], [2.58, 5.68, 33.53], [0.95, 8.38, 33.53], [0.93, 4.79, 32.05], [2.57, 7.5, 32.06], [0.93, 6.6, 30.58], [2.59, 9.29, 30.54], [0.95, 8.41, 29.58], [2.57, 5.72, 29.65], [0.96, 4.87, 28.57], [2.55, 7.49, 28.69], [1.03, 6.86, 27.14], [5.83, 2.0, 46.64], [5.83, 3.78, 45.34], [4.2, 1.1, 45.4], [5.83, 0.2, 44.4], [4.2, 2.92, 44.36], [5.83, 2.02, 43.39], [4.2, 10.14, 43.4], [4.21, 1.14, 41.92], [5.83, 3.84, 41.92], [4.2, 2.94, 40.45], [5.83, 0.25, 40.45], [4.2, 10.16, 39.46], [5.83, 2.07, 39.46], [4.2, 1.19, 38.48], [5.83, 9.28, 38.48], [5.83, 0.27, 36.99], [4.2, 2.96, 36.99], [5.83, 2.05, 35.5], [4.2, 10.14, 35.5], [5.83, 3.86, 34.52], [4.2, 1.17, 34.52], [5.83, 0.29, 33.53], [4.2, 2.99, 33.53], [4.21, 10.17, 32.04], [5.85, 2.09, 32.04], [4.23, 1.17, 30.56], [5.89, 3.92, 30.58], [4.23, 3.03, 29.65], [5.83, 0.32, 29.51], [4.18, 10.26, 28.5], [5.83, 2.17, 28.59], [4.25, 1.59, 27.21], [5.83, 7.39, 46.64], [5.83, 9.17, 45.34], [4.2, 6.49, 45.4], [5.83, 5.59, 44.4], [4.2, 8.31, 44.36], [5.83, 7.41, 43.39], [4.2, 4.75, 43.4], [4.21, 6.54, 41.92], [5.83, 9.23, 41.92], [4.2, 8.34, 40.45], [5.83, 5.64, 40.45], [4.2, 4.76, 39.46], [5.83, 7.46, 39.46], [4.2, 6.58, 38.48], [5.83, 3.88, 38.48], [5.83, 5.66, 36.99], [4.2, 8.36, 36.99], [5.83, 7.44, 35.5], [4.2, 4.74, 35.5], [5.83, 9.26, 34.52], [4.2, 6.56, 34.52], [5.83, 5.68, 33.53], [4.2, 8.38, 33.53], [4.21, 4.8, 32.06], [5.84, 7.5, 32.03], [4.22, 6.63, 30.58], [5.83, 9.28, 30.47], [4.18, 8.4, 29.53], [5.86, 5.72, 29.57], [4.21, 4.85, 28.69], [5.82, 7.5, 28.49], [4.36, 6.4, 27.02], [9.09, 2.0, 46.64], [9.08, 3.78, 45.34], [7.46, 1.1, 45.4], [9.08, 0.2, 44.4], [7.46, 2.92, 44.36], [9.08, 2.02, 43.39], [7.45, 10.14, 43.4], [7.46, 1.14, 41.92], [9.09, 3.84, 41.92], [7.46, 2.94, 40.45], [9.08, 0.25, 40.45], [7.46, 10.16, 39.46], [9.08, 2.07, 39.46], [7.46, 1.19, 38.48], [9.08, 9.28, 38.48], [9.08, 0.27, 36.99], [7.46, 2.96, 36.99], [9.08, 2.05, 35.5], [7.46, 10.14, 35.5], [9.08, 3.86, 34.52], [7.46, 1.17, 34.52], [9.08, 0.29, 33.53], [7.46, 2.99, 33.53], [7.45, 10.18, 32.02], [9.07, 2.09, 32.02], [7.46, 1.18, 30.49], [9.08, 3.89, 30.51], [7.46, 3.03, 29.52], [9.08, 0.33, 29.49], [7.43, 10.22, 28.45], [9.06, 2.15, 28.47], [7.15, 1.1, 26.99], [9.09, 7.39, 46.64], [9.08, 9.17, 45.34], [7.46, 6.49, 45.4], [9.08, 5.59, 44.4], [7.46, 8.31, 44.36], [9.08, 7.41, 43.39], [7.45, 4.75, 43.4], [7.46, 6.54, 41.92], [9.09, 9.23, 41.92], [7.46, 8.34, 40.45], [9.08, 5.64, 40.45], [7.46, 4.76, 39.46], [9.08, 7.46, 39.46], [7.46, 6.58, 38.48], [9.08, 3.88, 38.48], [9.08, 5.66, 36.99], [7.46, 8.36, 36.99], [9.08, 7.44, 35.5], [7.46, 4.74, 35.5], [9.08, 9.26, 34.52], [7.46, 6.56, 34.52], [9.08, 5.68, 33.53], [7.46, 8.38, 33.53], [7.48, 4.8, 32.04], [9.08, 7.5, 32.03], [7.47, 6.62, 30.52], [9.04, 9.32, 30.5], [7.45, 8.41, 29.5], [9.08, 5.72, 29.54], [7.46, 4.85, 28.59], [9.1, 7.54, 28.57], [7.45, 5.84, 26.6]], "largest_force_eV_per_A": 0.063}, "notes_on_the_results": {"warnings": ["Sr₃SiO₅'s bare levels, and so the dipole, are those of its partly filled plane, and may be far from a real surface's. So may the line-up, where the crystals hardly bond.", "Alone, the slab of NaRhO₂ has states deep in its gap, as a face that isn't fully reconstructed does. Its bare levels, the dipole and the work may therefore be far from a real surface's, and so may the line-up where the crystals hardly bond.", "The joined cell has rearranged, moving an atom of Sr in Sr₃SiO₅ by 1.4 Å and an atom of Na in NaRhO₂ by 3.1 Å, and another search could end elsewhere."]}, "run_times": ["structure search with the learned potential PET-MAD and D3 (336 atoms): 2,562 s on 16 vCPUs (AMD EPYC).", "r²SCAN+rVV10 potentials and edges of a bulk crystal in our DFT code, 2 runs (4 to 36 atoms): 4 to 10 s each on 16 vCPUs (AMD EPYC).", "HSE06 band edges of a bulk crystal in our DFT code (36 atoms): 8 s on 60 vCPUs (AMD EPYC).", "HSE06 band edges of a bulk crystal in our DFT code (4 atoms): 7 s on 16 vCPUs (AMD EPYC).", "r²SCAN+rVV10 relaxation of a slab in our DFT code, 3 runs (192 to 336 atoms): 1,834 to 9,542 s each on 16 vCPUs (AMD EPYC).", "r²SCAN+rVV10 single point of a slab in our DFT code, 3 runs (192 to 336 atoms): 380 to 3,126 s each on 16 vCPUs (AMD EPYC).", "r²SCAN+rVV10 relaxation of a slab in our DFT code, 2 runs (144 atoms): 155 to 159 s each on 16 vCPUs (AMD EPYC).", "r²SCAN+rVV10 single point of a slab in our DFT code, 2 runs (144 atoms): 74 to 85 s each on 16 vCPUs (AMD EPYC)."]}